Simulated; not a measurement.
{"formula": "Na2BiAtO6", "space_group": "P2_1/c", "property": "orbital make-up of the electronic states", "method": {"name": "r²SCAN, with Löwdin's projections of the states", "program": "our DFT code", "known_error": "In our tests on 61 crystals, our DFT code and VASP agreed within 0.05 eV on a centre and 1 point on a share nine times in ten, but another choice of orbitals often changes a share by 10 to 60% of itself, and typically moves a centre by 0.1 eV, or by 0.3 for an early metal's d and 0.7 for a metal's p."}, "notes": ["Our DFT code projects the states on free atoms' orbitals, made orthogonal by Löwdin's method, and our own script averages over energy, so counts and shares are approximate.", "A shell's centre is the mean energy of the middle 80% of its filled states, over all its element's atoms, and its marks are the means around their 10% and 90% points. Its count includes its share of the bonds, so a formally empty shell has one too.", "What a shell has below the lowest energy that is counted, as in the 2s bands of N, O and F, is left out, so its count can be short.", "Energies are from the valence-band top, and states are counted down to −12 eV, or −17 for Bi 6s. A shell may have gaps between its marks, so its centre is a mean and needn't be a level. Weight in a distant band can pull a mark far out, and the centre too.", "The shares of the highest filled and the lowest empty state are means over any states that are degenerate with them. Those within 0.3 eV can differ, since a flatter band nearby can outweigh that state.", "The rest of the states lies in shells that aren't named, such as most elements' outer s, or in no orbital, as between the atoms. Most metals' empty p shells aren't projected on, so their neighbours' counts and shares take in part of that weight.", "These states are calculated without spin–orbit coupling, which would split At 6p and Bi 6p.", "The remaining notes are on the crystal's structure and ground state.", "Nearly all the compounds of At from which the hull is built are copies of like elements' compounds, so a missing competing phase is likelier than usual.", "Spin–orbit coupling, left out unless a result names it, is strong in At. In our r²SCAN tests it raised four astatides' formation energies by 0.2 eV per At atom, lowered KAtF₄'s by as much, and narrowed the astatides' gaps by up to 0.9 eV.", "With spin–orbit coupling a gap in r²SCAN is usually too narrow, so it needn't be nearer the real one than the gap without."], "values": {"filled_shells": {"Bi 6s": {"electrons_per_atom": 1.0, "centre_eV": -9.26, "lower_mark_eV": -11.0, "upper_mark_eV": -5.0}, "Bi 6p": {"electrons_per_atom": 1.1, "centre_eV": -4.6, "lower_mark_eV": -6.5, "upper_mark_eV": -2.6}, "At 6p": {"electrons_per_atom": 1.9, "centre_eV": -5.74, "lower_mark_eV": -7.6, "upper_mark_eV": -3.5}, "O 2p": {"electrons_per_atom": 5.0, "centre_eV": -2.45, "lower_mark_eV": -5.5, "upper_mark_eV": -1.1}}, "shares_within_0.3_eV_of_the_valence_band_top_percent": {"O 2p": 83, "Bi 6p": 1, "Bi 6s": 1, "the rest": 15}, "shares_within_0.3_eV_of_the_conduction_band_bottom_percent": {"O 2p": 52, "Bi 6s": 24, "At 6p": 15, "Bi 6p": 1, "the rest": 8}, "shares_of_the_highest_filled_state_percent": {"O 2p": 83, "Bi 6s": 2, "the rest": 15}, "shares_of_the_lowest_empty_state_percent": {"O 2p": 53, "Bi 6s": 24, "At 6p": 16, "the rest": 8}}, "structure": {"cell": {"a": 5.671, "b": 5.806, "c": 9.901, "beta": 125.01}, "sites": [["Na", "4e", 0.2608, 0.0467, 0.7496], ["Bi", "2a", 0, 0, 0], ["At", "2d", 0.5, 0, 0.5], ["O", "4e", 0.14, 0.0407, 0.2483], ["O", "4e", 0.2498, 0.6998, 0.0565], ["O", "4e", 0.3597, 0.1988, 0.0571]], "relaxed_in": "r²SCAN", "starting_structure": "a guess, made by putting other elements into another crystal's structure, with its cell estimated from like compounds, by learned potentials and a fit to DFT's volumes"}, "ground_state": {"method": "r²SCAN", "program": "our DFT code", "energy_above_hull_meV_per_atom": 29, "magnetic_order": "none"}, "notes_on_the_results": {"notes": ["The remaining notes are on the crystal's structure and ground state.", "At its size, the gap in r²SCAN is typically 20 to 40% too narrow, by our tests, and can be under half the real one."]}, "run_times": {"this_property": ["Our DFT code, r²SCAN single point with density of states (20 atoms, 100 k-points, 700-point k-mesh for the density of states): 75 s on 16 vCPUs (Intel Xeon)."]}}